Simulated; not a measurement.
{"property": "local vibrational modes of a defect", "host": "diamond", "formula": "C", "defect": "As on a site of C paired with an interstitial C", "symbol": "As_C–C_i", "charge": "+2", "space_group_of_the_host": "Fd-3m", "series": ["Local modes of an interstitial C paired with another defect, in diamond", "Local modes of As_C–C_i in diamond, by charge", "Local modes of As_C–C_i(+2) across hosts"], "method": "Every value is calculated by DFT, and not measured, in the plane-wave PAW program VASP 6.6.1, and is in the meta-GGA r²SCAN unless it's under another method's name. The cell has 96 sites, on the lattice of r²SCAN in our DFT code, with one mean-value k-point, a cutoff of 500 eV and the PAW files As_GW and C_GW_new. Its charge has a uniform background, and its forces no correction for that. Each run began with a rough one in PBEsol, from neutral atoms, whose mismatch in charge can set off a BRMIX warning there. The form and spin that it starts from were the lowest at this charge in HSE06, in a search of many sites, shapes and spins in our DFT code, on an earlier build, in which this charge is stable for some Fermi levels. That leaves out states whose carrier spreads into the host's bands. Such a search misses a lower form in about 4% of cases. r²SCAN relaxed that start, and moved the light atom (C#1) by ±0.02 Å along three axes. The other force constants began as the perfect supercell's in r²SCAN, with guessed springs for new bonds. Those that a local mode needs were then calculated, by further moves along it, until at least 95% of it lay along calculated moves. That analysis is by our own code. To compare methods, the screened hybrid HSE06 and the GGAs PBEsol and RPBE were each set to relax the defect in that cell, and to move it there along the highest of those modes, up to three (only the highest of a degenerate set), allowing for a small change in their shape. All keep that one lattice. Each method's own would change its values. There is no dispersion term, spin–orbit coupling, temperature or zero-point expansion of the lattice.", "lab_check": "For modes of heavier atoms, r²SCAN passed a check against 45 measured lines in semiconductors, with none in an oxide. It found no mode for one. Its harmonic values of the rest were 2.0% off on average and 9% at worst, and its changes between defects in one host were 8% off, with the right sign in 269 of the 270 that were over 3%. HSE06 was about 2% off, and PBEsol and RPBE 3 to 4% too low. Over both H and heavier atoms, 45 isotope shifts were 4.6% off. Most of the measured lines were read in abstracts, reviews and tables, and no mode in a gap of the host's bands was among them.", "known_error": "In 95 defects in oxides, nitrides and other crystals with wide gaps, a cell of about twice this size changed local modes by 0.5% on average and 2.6% at most, but for one that relaxed otherwise. A 2×2×2 k-mesh changed those of about 120 defects by 0.2% on average and 3% at most. Harder PAW files at 950 eV changed 115 defects' modes by 0.5% on average and 7% at most. Moving every atom changed three defects' by at most 0.2%. A mode near a band's edge can count as local in one cell and not in another, and one can be missed if it's weakly localised, above all in a gap, or if it lies mostly on a displaced neighbour. Under 1,000 cm⁻¹ HSE06's values, which come from its forces, are now and then rough. ", "definitions": "A local mode here lies outside the perfect crystal's phonon bands (over 1% above their top, or in a gap and 2.5% clear of them), and has at least 30% of its kinetic energy on the light atoms and their neighbours. The defect's other atoms may have modes of their own, which are given apart, and only where they were calculated and lie over 2% above the bands. The point group is that of the atoms within about 3 Å of the defect, to 0.05 Å. Modes that it makes degenerate are given as one, at their mean, since the cell's shape and its k-points can split them, and can lower the point group too. Wavenumbers are harmonic unless they're called anharmonic, and are for each element's commonest isotope. Whether a mode shows in infrared absorption or Raman scattering isn't calculated. A light atom's force constants and own wavenumbers are with every other atom held, along its three principal axes, and aren't lines of a spectrum. Its quartiles are those of the wavenumbers among which its kinetic energy along that axis is shared once all atoms move. Inside the host's bands these are rough, since they rest mostly on the perfect crystal's force constants, and are no sharp lines. A small v is a vacancy.", "notes": ["In the search this charge was stable over less than 0.15 eV of Fermi levels in HSE06 and not stable in r²SCAN, so it may not occur in equilibrium."], "structure_in_r²SCAN": {"shape": "One As lies on a 4-fold site of C, with 4 C at 1.77 to 1.82 Å. One C lies 0.66 Å from a 4-fold site of C, with 3 C at 1.30 to 1.39 Å. Those two atoms are 2.60 Å apart. Of the host's other atoms, these have drawn apart: C–C from 1.54 to 2.29 Å and C–C from 1.54 to 2.15 Å.", "point_group": "C1, but within 0.15 Å of Cs", "atoms_Å": {"C#1": "0.000 0.000 0.000", "C#2": "0.194 -1.273 0.167", "C#3": "-0.930 0.424 -0.887", "C#4": "0.875 0.640 0.877", "As#5": "1.781 -0.652 1.777", "C#6": "1.051 -1.750 -0.861", "C#7": "-0.863 -1.727 1.029"}, "largest_force_left_eV/Å": 0.003}, "electrons_in_r²SCAN": {"net_spin_μB": 1, "moments_in_the_atoms'_spheres_μB": {"C#2": 0.44, "C#4": 0.08}, "least_gap_within_one_spin_at_the_k_point_eV": 1.05, "energies_of_other_net_spins_above_it_unrelaxed_eV": {"3 μB": 1.37}}, "top_of_the_host's_phonon_bands_in_r²SCAN": "1349 cm⁻¹, from the force constants of a perfect cell of 216 sites.", "local_modes": [{"r²SCAN_wavenumber_cm⁻¹": 1865, "degeneracy": 1, "lies": "38% above the host's phonon bands", "motion": "It mainly stretches C#2–C#1.", "shares_of_its_kinetic_energy": {"C#1": 0.51, "C#2": 0.42, "C#3": 0.05}, "moves_for_a_longest_of_1": {"C#1": "-0.35 0.89 -0.29", "C#2": "0.14 -0.89 0.06", "C#3": "0.24 -0.08 0.21", "C#4": "0.06 0.01 0.03", "C#6": "-0.02 0.05 0.03"}, "changes_of_bonds_with_those_moves": {"C#1–C#2": 1.87, "C#1–C#3": -1.03}, "direction_of_C#1's_move": "27° from a ⟨100⟩ direction", "isotopes_in_r²SCAN": [{"change": "¹³C in place of ¹²C at C#1", "wavenumber_cm⁻¹": 1828, "shift_cm⁻¹": -36.6}, {"change": "¹³C in place of ¹²C at C#2", "wavenumber_cm⁻¹": 1836, "shift_cm⁻¹": -29.2}], "by_method_cm⁻¹": {"r²SCAN": 1865, "HSE06": 1870, "PBEsol": 1828, "RPBE": 1835}, "methods'_range_as_%_of_their_mean": 2.3}, {"r²SCAN_wavenumber_cm⁻¹": 1649, "degeneracy": 1, "lies": "22% above the host's phonon bands", "shares_of_its_kinetic_energy": {"C#1": 0.47, "C#3": 0.29, "C#4": 0.13, "C#2": 0.08}, "moves_for_a_longest_of_1": {"C#1": "0.67 0.37 0.64", "C#2": "0.09 -0.41 0.01", "C#3": "-0.57 0.16 -0.52", "C#4": "-0.34 -0.20 -0.35", "C#6": "-0.02 0.04 0.06"}, "changes_of_bonds_with_those_moves": {"C#1–C#2": 0.6, "C#1–C#3": 1.55, "C#1–C#4": -1.52}, "direction_of_C#1's_move": "13° from a ⟨111⟩ direction", "isotopes_in_r²SCAN": [{"change": "¹³C in place of ¹²C at C#1", "wavenumber_cm⁻¹": 1619, "shift_cm⁻¹": -29.5}, {"change": "¹³C in place of ¹²C at C#3", "wavenumber_cm⁻¹": 1631, "shift_cm⁻¹": -18.2}], "by_method_cm⁻¹": {"r²SCAN": 1649, "HSE06": 1661, "PBEsol": 1630, "RPBE": 1633}, "methods'_range_as_%_of_their_mean": 1.9}, {"r²SCAN_wavenumber_cm⁻¹": 1458, "degeneracy": 1, "lies": "8% above the host's phonon bands", "motion": "It's mostly a motion of other atoms, with under a tenth of its kinetic energy on C#1.", "shares_of_its_kinetic_energy": {"C#2": 0.45, "C#6": 0.31, "C#7": 0.17}, "moves_for_a_longest_of_1": {"C#1": "-0.02 -0.12 -0.03", "C#2": "0.70 0.00 -0.72", "C#4": "0.17 0.06 -0.06", "C#6": "-0.49 0.32 0.59", "C#7": "-0.47 -0.19 0.33"}, "changes_of_bonds_with_those_moves": {"C#1–C#2": -0.1, "C#1–C#4": 0.18}, "by_method_cm⁻¹": {"r²SCAN": 1458, "HSE06": 1469, "PBEsol": 1439, "RPBE": 1439}, "methods'_range_as_%_of_their_mean": 2.1}], "modes_above_the_bands_on_the_defect's_other_atoms": [{"r²SCAN_wavenumber_cm⁻¹": 1405, "atom_with_the_largest_share": "C (36%), 4.5 Å from the nearest light atom, with C at 1.47 Å, C at 1.52 Å, C at 1.52 Å and C at 1.55 Å"}, {"r²SCAN_wavenumber_cm⁻¹": 1380, "atom_with_the_largest_share": "C (11%), 2.5 Å from the nearest light atom, with C at 1.49 Å, C at 1.53 Å, C at 1.54 Å and C at 1.55 Å"}], "light_atoms_in_r²SCAN": [{"atom": "C#1", "neighbours_Å": {"C#2": 1.299, "C#3": 1.354, "C#4": 1.395}, "principal_axes": [{"axis": "-0.39 0.86 -0.31", "force_constant_eV/Å²": 92.4, "own_wavenumber_cm⁻¹": 1447, "quartiles_cm⁻¹": [680, 1860, 1860]}, {"axis": "-0.62 -0.50 -0.60", "force_constant_eV/Å²": 70.6, "own_wavenumber_cm⁻¹": 1265, "quartiles_cm⁻¹": [640, 1310, 1650]}, {"axis": "0.68 0.04 -0.73", "force_constant_eV/Å²": 24.4, "own_wavenumber_cm⁻¹": 743, "quartiles_cm⁻¹": [620, 730, 840]}]}], "bonds_by_method_Å": {"C#1–C#2": {"r²SCAN": 1.299, "HSE06": 1.301, "PBEsol": 1.308, "RPBE": 1.308}}, "host_crystal": {"primitive_cell_Å": ["0.0000 1.7799 -1.7799", "-1.7799 -1.7799 0.0000", "0.0000 1.7799 1.7799"], "supercell_matrices": {"96 sites": [[2, 4, 4], [0, 4, 1], [-2, 0, 3]]}}, "run_times": ["r²SCAN relaxation, force constants and local modes, in VASP, in the small cell (97 atoms): 3,304 s on 16 vCPUs (Intel Xeon).", "HSE06 relaxation and displacements, in VASP, in the small cell (97 atoms): 1,827 s on 32 vCPUs (AMD EPYC).", "PBEsol relaxation and displacements, in VASP, in the small cell (97 atoms): 734 s on 16 vCPUs (AMD EPYC).", "RPBE relaxation and displacements, in VASP, in the small cell (97 atoms): 654 s on 16 vCPUs (AMD EPYC).", "r²SCAN single point at another spin, in VASP, in the small cell (97 atoms): 130 s on 16 vCPUs (Intel Xeon)."]}